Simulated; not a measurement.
{"property": "nucleation of a metal on a surface: a small cluster, flat against heaped", "metal": "Mn", "atoms": 3, "substrate": "Cu(111)", "series": ["Mn clusters on Cu(111), by the number of atoms", "Clusters of 3 atoms on Cu(111), by the metal", "Clusters of 3 Mn atoms, by the substrate"], "slab": "The slab was cut from the bulk crystal, and its lowest 32 atoms are held. Its cell has 64 atoms.", "method": "Plane-wave PAW DFT, with a dipole correction, a 3×3 k-mesh and 0.15 eV of Gaussian smearing, from which the energies are extrapolated to none. r²SCAN+rVV10 (cutoff 510 eV) chose the structures. RPBE (420 eV) and PBEsol (420 eV) relaxed those again wherever they give a value, with no wider search. Each of these has its own lattice constant. In the DFT code each final energy had a search for lower electronic states with collinear spins, which doesn't try every magnetic order. There is no spin–orbit, zero-point or thermal term, and no vibrations were calculated. The free atom is in each method's lowest state, which needn't be the real atom's.", "search": "The learned potentials PET-MAD-S v1.6.0 and PET-OMat-S v1.0.0 (with D3) relaxed 200 random, grown and altered starts, and any that split or came within 4.3 Å of its periodic image was dropped. r²SCAN+rVV10 at 450 eV on a 2×2 k-mesh shifted off Γ began to relax 10 of their low structures, and went on with 6, of which 2 had the full settings. A potential also chose some of the relaxations' steps, but every structure here ends on DFT's own forces (at most 0.06 eV/Å, or 0.08 in the other relaxed methods).", "definitions": "A cluster is heaped if an atom sits on top of others, or stands over 1.2 Å above one and clearly further from the slab, so an upright one counts. Any other is called flat, and can be tilted, puckered or even three-dimensional. Either may be a saddle. One under which a bond of the slab has parted counts apart, as reacted. Reactions, alloying and defects weren't searched for. But for their difference, the energies are of the lower of flat and heaped, and a positive binding is a gain.", "known_errors": "This method missed our own marks against measurements. In r²SCAN+rVV10, dimers' binding on metals had a median error of 47% (0.09 eV; always guessing the measured median gives 34%), too strong in 6 of 14, with the right sign in 10 of 11 changes over 0.1 eV. Lone atoms' binding, nearly all on metals, had a median error of 26% (0.53 eV; always guessing the measured median gives 15%), too strong in 21 of 26, with the right sign in 48 of 62 changes over 0.1 eV. Whether the flat cluster of six is the lower gave the observed wetting in 50 of 59 pairs, and wrongly said 'wets' in 9 and 'does not wet' in 0, while guessing that metals alone are wetted gets 50. No nitride, silica or passivated face was among these. A search of twice the effort from another seed, on 25 random pairs of this sort, ended over 0.1 eV lower for 8 of 129 structures and as much higher for 1 (by at most 1.2 eV, or 11% of that one's binding against free atoms). It found 6 forms that the first hadn't, and missed 3. With a denser mesh (and a metal one layer thicker) or a wider sheet, the binding per atom of 12 clusters of four against free atoms moved by at most 0.09 eV (2%). Heaped less flat moved by at most 0.11 eV (10% of its mean size), but for one case whose new search missed the lowest heap, by 2.0 eV.", "energies_eV": {"binding per atom, against lone adatoms": {"r²SCAN+rVV10": 0.12, "RPBE": 0.18, "PBEsol": 0.25}, "binding of the last atom, against a lone adatom": {"r²SCAN+rVV10": 0.35, "RPBE": 0.5, "PBEsol": 0.64}, "binding per atom, against free atoms": {"r²SCAN+rVV10": 2.82, "RPBE": 2.22, "PBEsol": 3.1}}, "agreement_on_the_sign": {"binding per atom, against lone adatoms": "all 3 methods agree"}, "forms_not_found": {"heaped": "Of the heaped structures that r²SCAN+rVV10 followed, 2 became flat."}, "structures_in_r²SCAN+rVV10": {"surface_cell_ang": [[10.07, 0.0], [5.04, 8.72]], "flat": {"shape": "planar", "raised_atoms": 0, "distances_between_neighbours_ang": [2.74, 2.74, 2.85], "each_atom's_nearest_in_the_slab_ang": ["Cu 2.49, Cu 2.55, Cu 2.56", "Cu 2.47, Cu 2.54, Cu 2.57", "Cu 2.46, Cu 2.54, Cu 2.57"], "heights_over_the_clean_slab's_highest_atom_but_H_ang": [2.03, 2.03, 2.03], "largest_move_of_a_slab_atom_but_H_ang": 0.07, "bader_charge_e": 1.26, "atoms'_Hirshfeld_moments_muB": [4.6, -4.6, -4.6], "moment_of_the_cell_muB": -4.7, "work_function_eV": 3.87, "binding_within_the_cluster_lifted_off_and_frozen_eV": 1.97, "binding_of_that_frozen_cluster_to_the_slab_eV": 6.51, "distance_to_its_periodic_image_ang": 7.2, "atoms_from_its_middle_ang": ["Mn -1.35 -0.78 0.00", "Mn 1.39 -0.85 0.00", "Mn -0.03 1.63 0.00"], "nearest_slab_atoms_ang": ["Cu -0.02 2.95 -2.08", "Cu 2.54 -1.49 -2.08", "Cu -2.56 -1.48 -2.06", "Cu 1.27 0.73 -1.99", "Cu -1.31 0.74 -2.05", "Cu -0.01 -1.51 -2.05"]}}, "lone_adatom": {"binding_against_the_free_atom_eV": {"r²SCAN+rVV10": 2.71, "RPBE": 2.04, "PBEsol": 2.85}, "in_r²SCAN+rVV10": {"each_atom's_nearest_in_the_slab_ang": ["Cu 2.47, Cu 2.47, Cu 2.48"], "heights_over_the_clean_slab's_highest_atom_but_H_ang": [1.95], "largest_move_of_a_slab_atom_but_H_ang": 0.04, "bader_charge_e": 0.59, "atoms'_Hirshfeld_moments_muB": [4.9], "moment_of_the_cell_muB": 5.2, "work_function_eV": 4.1}}, "free_atom's_unpaired_electrons": {"r²SCAN+rVV10": 5.0, "RPBE": 5.0, "PBEsol": 5.0}, "clean_slab_in_r²SCAN+rVV10": {"work_function_eV": 4.93}, "other_runs": "Those of the lone adatom, the clean slab and the other references are in this pair's record of two atoms, and each smaller cluster's in its own.", "run_times": ["search for a cluster's structures on the learned potential PET-MAD-S v1.6.0 (67 atoms): 377 s on 8 vCPUs (Intel Xeon).", "search for a cluster's structures on the learned potential PET-OMat-S v1.0.0 (67 atoms): 172 s on 8 vCPUs (Intel Xeon).", "r²SCAN+rVV10 points of a first look at a cluster (first steps chosen on PET-MAD-S v1.6.0, corrected to them), in the DFT code, 6 runs (67 atoms): 277 to 646 s each on 8 vCPUs (AMD EPYC, Intel Xeon).", "r²SCAN+rVV10 points of a first look at a cluster (first steps chosen on PET-OMat-S v1.0.0, corrected to them), in the DFT code, 4 runs (67 atoms): 312 to 482 s each on 8 vCPUs (AMD EPYC, Intel Xeon).", "r²SCAN+rVV10 points that relax a cluster (first steps chosen on PET-MAD-S v1.6.0, corrected to them), in the DFT code, 4 runs (67 atoms): 832 to 3,394 s each on 8 vCPUs (AMD EPYC 9755).", "r²SCAN+rVV10 points that relax a cluster, with the search for lower states (first steps chosen on PET-OMat-S v1.0.0, corrected to them), in the DFT code, 2 runs (67 atoms): 682 to 2,035 s each on 16 vCPUs (AMD EPYC, Intel Xeon).", "RPBE points that relax a cluster, with the search for lower states (first steps chosen on PET-OMat-S v1.0.0, corrected to them), in the DFT code (67 atoms): 396 s on 16 vCPUs (Intel Xeon).", "PBEsol points that relax a cluster, with the search for lower states (first steps chosen on PET-OMat-S v1.0.0, corrected to them), in the DFT code (67 atoms): 640 s on 16 vCPUs (Intel Xeon).", "r²SCAN+rVV10 single points of a cluster lifted off its slab, with the search for lower states, in the DFT code (3 atoms): 181 s on 8 vCPUs (Intel Xeon)."]}